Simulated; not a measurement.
{"series": "Paramagnetic pairs with Ge on a site of Ga in wurtzite GaN, at the charge 0", "what_changes": "its partner (a small v is a vacancy)", "about": "These values are gathered from the members' own records, and the series may have further members that aren't given here. A pair of members is compared in the methods that have both. The methods disagree on it if two put it in opposite orders, each by more than any stated margin, and it's otherwise too close to tell if one is within that margin. Signs are counted likewise. A percentage is null where the mean size is within the margin. Agreement between methods doesn't show that they're right.", "quantities": [{"quantity": "the principal hyperfine coupling of ⁶⁹Ga, for the shell and along the axis where it's largest in HSE06, in MHz", "methods_and_checks": ["These are calculated by DFT in VASP, in HSE06, a dielectric-dependent PBE0, r²SCAN and PBEsol, all at HSE06's static structure, with no spin–orbit coupling. Even in the hybrids, a small isotropic part can be off by tens of per cent or more for that reason, as each record's tests on radicals show. Each cell has one k-point. For the same spin density a coupling goes as 1/S. Against measured couplings, HSE06's median error in size was 7% for nuclei other than transition-metal guests' own, which passed our check, and 39% for those, which missed it: d³ and d⁵ ions were too small, and the d⁷ and d⁸ ions of Co, Ni and Cu too large."], "members": [{"member": "Fe_Ga, S = 2", "HSE06": 11.8, "DD-PBE0": 12.8, "r²SCAN": 14.0, "PBEsol": 16.4}, {"member": "Li_Ga, S = 1/2", "HSE06": -97.8, "DD-PBE0": -93.8, "r²SCAN": -97.5, "PBEsol": -72.3}, {"member": "Mn_Ga, S = 5/2", "HSE06": 10.7, "DD-PBE0": 11.5, "r²SCAN": 12.9, "PBEsol": 15.1}, {"member": "v_Ga, S = 1", "HSE06": -53.1, "DD-PBE0": -50.9, "r²SCAN": -53.8, "PBEsol": -44.2}], "agreement": {"margin": 1.0, "all methods": {"on_each_member's_sign": {"agree": 4, "disagree": 0}, "on_each_pair's_order": {"agree": 6, "disagree": 0}}, "DD-PBE0 against HSE06": {"on_each_member's_sign": {"agree": 4, "disagree": 0}, "on_each_pair's_order": {"agree": 6, "disagree": 0}, "mean_difference": 2.0, "mean_absolute_difference_as_percent_of_the_mean_size": 4.6, "mean_absolute_difference_in_changes_between_members_as_percent_of_their_mean_size": 2.8}, "r²SCAN against HSE06": {"on_each_member's_sign": {"agree": 4, "disagree": 0}, "on_each_pair's_order": {"agree": 6, "disagree": 0}, "mean_difference": 1.0, "mean_absolute_difference_as_percent_of_the_mean_size": 3.1, "mean_absolute_difference_in_changes_between_members_as_percent_of_their_mean_size": 2.7}, "PBEsol against HSE06": {"on_each_member's_sign": {"agree": 4, "disagree": 0}, "on_each_pair's_order": {"agree": 6, "disagree": 0}, "mean_difference": 10.8, "mean_absolute_difference_as_percent_of_the_mean_size": 25.0, "mean_absolute_difference_in_changes_between_members_as_percent_of_their_mean_size": 17.2}}}, {"quantity": "the principal hyperfine coupling of ¹⁴N, for the shell and along the axis where it's largest in HSE06, in MHz", "methods_and_checks": ["These are calculated by DFT in VASP, in HSE06, a dielectric-dependent PBE0, r²SCAN and PBEsol, all at HSE06's static structure, with no spin–orbit coupling. Even in the hybrids, a small isotropic part can be off by tens of per cent or more for that reason, as each record's tests on radicals show. Each cell has one k-point. For the same spin density a coupling goes as 1/S. Against measured couplings, HSE06's median error in size was 7% for nuclei other than transition-metal guests' own, which passed our check, and 39% for those, which missed it: d³ and d⁵ ions were too small, and the d⁷ and d⁸ ions of Co, Ni and Cu too large."], "members": [{"member": "Fe_Ga, S = 2", "HSE06": 4.04, "DD-PBE0": 4.19, "r²SCAN": 5.16, "PBEsol": 4.27}, {"member": "Li_Ga, S = 1/2", "HSE06": 102.0, "DD-PBE0": 96.7, "r²SCAN": 118.0, "PBEsol": 65.7}, {"member": "Mn_Ga, S = 5/2", "HSE06": 2.13, "DD-PBE0": 2.22, "r²SCAN": 3.21, "PBEsol": 2.31}, {"member": "v_Ga, S = 1", "HSE06": 56.8, "DD-PBE0": 54.0, "r²SCAN": 66.2, "PBEsol": 41.4}], "agreement": {"margin": 1.0, "all methods": {"on_each_member's_sign": {"agree": 4, "disagree": 0}, "on_each_pair's_order": {"agree": 6, "disagree": 0}}, "DD-PBE0 against HSE06": {"on_each_member's_sign": {"agree": 4, "disagree": 0}, "on_each_pair's_order": {"agree": 6, "disagree": 0}, "mean_difference": -1.96, "mean_absolute_difference_as_percent_of_the_mean_size": 5.1, "mean_absolute_difference_in_changes_between_members_as_percent_of_their_mean_size": 5.5}, "r²SCAN against HSE06": {"on_each_member's_sign": {"agree": 4, "disagree": 0}, "on_each_pair's_order": {"agree": 6, "disagree": 0}, "mean_difference": 6.9, "mean_absolute_difference_as_percent_of_the_mean_size": 16.7, "mean_absolute_difference_in_changes_between_members_as_percent_of_their_mean_size": 15.1}, "PBEsol against HSE06": {"on_each_member's_sign": {"agree": 4, "disagree": 0}, "on_each_pair's_order": {"agree": 6, "disagree": 0}, "mean_difference": -12.8, "mean_absolute_difference_as_percent_of_the_mean_size": 31.6, "mean_absolute_difference_in_changes_between_members_as_percent_of_their_mean_size": 35.5}}}]}